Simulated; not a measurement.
{"material": "Im-3m Nb(100) on Aea2 Si₂CN₄(100)", "family": "metals on semiconductors and insulators", "design": {"substrate": "Si2CN4", "film": "Nb", "fit": 1}, "method": "One abrupt interface between two stoichiometric slabs in vacuum, at 0 K, with the film strained to the substrate. Indices are on the axes of each space group's standard setting. Each crystal was relaxed beforehand in r²SCAN+rVV10 in VASP. The learned potential PET-MAD ranked its faces and endings, and with D3 chose the arrangement, and but for magnetic metals and some other magnets set the film's thinning and inner displacements and each slab's far face, which DFT holds as they are. r²SCAN+rVV10 in our DFT code (PAW, 480 eV, dipole correction) relaxed up to 6 Å on each side of the interface, and the same atoms of each slab alone, for up to three pairs of endings. The values are those of the pair with the highest work of separation less the cost of its two cuts, which is the potential's less what the bare slabs gain in DFT. Band edges are those of the unstrained bulk crystals in HSE06, plus any spin–orbit shift from r²SCAN in VASP, lined up by the atoms' potentials in each slab's middle, and followed to the interface along any field there.", "check_against_measurements": {"summary": "The barriers were compared with published measurements on 249 pairs, whatever face was measured and with a pair's two barriers related by its measured gap, and were 0.45 eV off for electrons and 0.53 for holes (root mean square), with the largest misses on wide gaps. Their differences between two substrates under one metal beat predicting none, though for electrons only narrowly without the gaps of over 5 eV, but those between two metals on one substrate didn't: they were 0.44 eV off against 0.38, though 70% of those measured at 0.2 eV or more had the right sign. The works were compared with those of 62 pairs, mostly from liquid drops on ceramics or glass and then raised by 28% (the median by which the solid metals' calculated surface energies exceed their liquids' measured surface tensions), and were 0.76 J/m² too high on average, most of all on nitrides, SiC and diamond, and their differences were worse than predicting none (1.04 against 0.54 J/m²). The dipole is unchecked. Where two metals' barriers were calculated to differ by 0.65 eV or more, the measured difference was typically a third of that, so a ranking of metals is the calculation's, and may not hold in real contacts. The 25 electron barriers that were calculated at 0.6 eV or less, with 1.5 eV or more for holes, were 0.5 eV too low on average. About a fifth of the library was added after this comparison: most of its magnets, ordered alloys and semimetals, every crystal of over 24 atoms, and those with Pr, Nd or a noble gas. Eleven electron barriers with those metals, seven of them Cr's, were then 0.77 eV off, or 0.43 without Cr on BN, which was 2.2 eV too low. Three more were stopped unfinished.", "properties": {"electron barrier": {"bar": "missed, with an error in a change of substrate of 0.63 eV, against a bar of 0.40 and 1.31 for predicting no change", "least_change_taken_as_resolved": "0.65 eV"}, "hole barrier": {"bar": "missed, with an error in a change of substrate of 0.80 eV, against a bar of 0.40 and 1.71 for predicting no change", "least_change_taken_as_resolved": "0.8 eV"}}, "failed": {"a barrier's change between two metals on one substrate": "an error of 0.44 eV, against a bar of 0.40 and 0.38 for predicting no change", "work of separation": "an error in a change of 1.04 J/m², against a bar of 0.45 and 0.54 for predicting no change"}}, "known_limit": "Against measurements of liquid metals on crystals with a gap, this method's works of separation did worse than predicting no change. They are those of ideal, clean faces, and can be many times the measured ones, above all on diamond, SiC and nitrides. Our DFT code often warns that a k-mesh, which is shifted off Γ, lacks the crystal's symmetry. For 107 bulk crystals with that warning, the HSE06 gaps were within 0.1 eV of VASP's. Its effect on the slabs is untested.", "warnings": ["Nothing tests how far the two crystals would react in time, or whether this interface could be grown. Other faces, endings or oxygen contents can give very different values."], "substrate": {"formula": "Si2CN4", "space_group": "Aea2", "lattice_lengths_A": [5.447, 13.937, 4.835], "face": "(100)", "cells_in_the_ending": 1, "outer_planes_before_relaxing": "SiN, CN₂ at 0.7 Å, SiN at 1.3 Å, SiN at 2.8 Å", "on_the_relaxed_bare_face": "each element's outermost atom lies at a depth of 0.0 Å for N, 0.4 Å for C and 0.5 Å for Si", "hse06_gap_eV": 5.77, "r2scan_rvv10_gap_without_spin_orbit_coupling_eV": 4.9, "spin_orbit_coupling_included": false, "bare_ionisation_energy_eV": 7.69, "bare_electron_affinity_eV": 1.92}, "film": {"formula": "Nb", "space_group": "Im-3m", "lattice_lengths_A": [3.294, 3.294, 3.294], "face": "(100)", "cells_in_the_ending": 1, "outer_planes_before_relaxing": "Nb, Nb at 1.6 Å", "note": "The lattice lengths are the unstrained crystal's, and the bare levels the strained film's.", "bare_work_function_eV": 3.6}, "fit": "3 cells of Nb(100) on 1 of Si₂CN₄(100), with [01-1] along [001], in 33.7 Å² and 70 atoms; the film is strained by +3.8% and −0.3% in the plane and −1.9% along its normal", "values": {"electron_barrier_eV": 2.87, "hole_barrier_eV": 2.89, "work_of_separation_J_per_m2": 2.49, "shortest_distance_across_A": 2.22, "interface_dipole_eV": -1.19}, "standard_errors": {}, "definitions": {"electron_barrier_eV": "The substrate's conduction edge less the Fermi level.", "hole_barrier_eV": "The Fermi level less the substrate's valence edge.", "work_of_separation_J_per_m2": "The energy to part the interface into two relaxed slabs, with the film still strained.", "shortest_distance_across_A": "The shortest distance between an atom of the substrate and one of the film.", "interface_dipole_eV": "How far joining raises the film's levels against the substrate's, from where a common vacuum level puts them."}, "search": ["the learned potential PET-MAD, with D3's dispersion, relaxed 32 placings, and has a work of separation of 2.65 J/m² for this one", "Si₂CN₄ ends, before relaxing and in one cell of its face, in SiN, CN₂ at 0.7 Å, SiN at 1.3 Å, SiN at 2.8 Å"], "other_endings": [], "bonding": "shortest distance across 2.22 Å (Nb–N, the film's atom first); contacts within 1.17 times their covalent radii and 0.7 Å of both atoms' shortest: Nb–N 8.9 per nm² at 2.22–2.33 Å, Nb–Si 5.9 per nm² at 2.68–2.75 Å, Nb–C 3.0 per nm² at 2.80 Å", "structure": {"cell_A": [[4.835, 0.0, 0.0], [2.418, 6.968, 0.0], [0.0, 0.0, 43.2]], "symbols": "N Si N C N Si N N Si N C N Si N N Si N C N Si N N Si N C N Si N N Si N C N Si N N Si N C N Si N N Si N C N Si N Nb Nb Nb Nb Nb Nb Nb Nb Nb Nb Nb Nb Nb Nb Nb Nb Nb Nb Nb Nb Nb", "substrate_atoms": 49, "positions_from_the_learned_potential_A": [[4.1, 2.68, 7.21], [2.61, 2.33, 7.7], [1.89, 0.84, 7.63], [4.55, 6.6, 7.66], [4.68, 5.42, 7.69], [4.81, 3.79, 8.22], [1.66, 3.5, 8.5], [4.1, 3.74, 9.84], [2.42, 4.1, 9.96], [2.15, 5.76, 10.14], [7.04, 6.93, 10.44], [4.61, 1.13, 10.73], [4.84, 2.79, 11.07], [1.67, 3.19, 11.23], [4.1, 3.17, 12.58], [2.42, 2.82, 12.73], [2.14, 1.2, 13.12], [2.18, 0.0, 13.26], [4.56, 5.77, 13.4], [4.84, 4.15, 13.78], [1.68, 3.8, 13.94], [4.1, 3.8, 15.3], [2.42, 4.15, 15.45], [2.14, 5.77, 15.84], [4.59, 0.0, 15.98], [4.56, 1.2, 16.12], [4.84, 2.82, 16.51], [1.68, 3.17, 16.66], [4.1, 3.17, 18.02], [2.42, 2.82, 18.18], [2.14, 1.2, 18.56], [2.18, 0.0, 18.7], [4.56, 5.77, 18.85], [4.84, 4.15, 19.23], [1.68, 3.8, 19.38], [4.1, 3.75, 20.75], [2.42, 4.05, 20.92], [2.14, 5.62, 21.48], [7.02, 6.82, 21.36], [4.58, 1.06, 21.26], [4.84, 2.64, 21.82], [1.68, 2.95, 22.04], [4.07, 2.83, 23.37], [2.43, 2.32, 23.44], [2.34, 0.57, 23.38], [4.94, 6.46, 23.89], [5.17, 5.37, 24.42], [4.87, 3.62, 24.73], [1.59, 2.82, 24.86], [5.29, 1.44, 35.99], [2.87, 6.09, 34.57], [5.29, 6.09, 32.93], [2.87, 6.09, 31.29], [5.29, 6.09, 29.67], [2.88, 6.07, 27.98], [5.28, 6.04, 26.61], [2.87, 3.76, 35.99], [2.87, 1.44, 34.57], [5.29, 1.45, 32.93], [2.87, 1.45, 31.29], [5.29, 1.44, 29.67], [2.88, 1.44, 28.05], [0.56, 1.58, 26.49], [5.29, 6.09, 35.99], [5.29, 3.77, 34.57], [2.87, 3.77, 32.93], [5.29, 3.77, 31.29], [2.86, 3.77, 29.68], [5.28, 3.76, 28.07], [2.83, 3.61, 26.46]], "relaxed_positions_A": [[4.1, 2.68, 7.21], [2.61, 2.33, 7.7], [1.89, 0.84, 7.63], [4.55, 6.6, 7.66], [4.68, 5.42, 7.69], [4.81, 3.79, 8.22], [1.66, 3.5, 8.5], [4.1, 3.74, 9.84], [2.42, 4.1, 9.96], [2.15, 5.76, 10.14], [7.04, 6.93, 10.44], [4.61, 1.13, 10.73], [4.84, 2.79, 11.07], [1.67, 3.19, 11.23], [4.1, 3.17, 12.58], [2.42, 2.82, 12.73], [2.14, 1.2, 13.12], [2.18, 0.0, 13.26], [4.56, 5.77, 13.4], [4.84, 4.15, 13.78], [1.68, 3.8, 13.94], [4.1, 3.8, 15.3], [2.42, 4.15, 15.45], [2.14, 5.77, 15.84], [4.59, 0.0, 15.98], [4.56, 1.2, 16.12], [4.84, 2.82, 16.51], [1.68, 3.17, 16.66], [4.1, 3.17, 18.02], [2.42, 2.82, 18.18], [2.14, 1.2, 18.56], [2.18, 0.0, 18.7], [4.56, 5.77, 18.85], [4.84, 4.15, 19.23], [1.68, 3.8, 19.38], [4.1, 3.75, 20.74], [2.42, 4.04, 20.93], [2.1, 5.62, 21.46], [7.0, 6.82, 21.34], [4.59, 1.06, 21.22], [4.83, 2.63, 21.82], [1.68, 2.94, 22.04], [4.06, 2.82, 23.35], [2.42, 2.32, 23.47], [2.31, 0.57, 23.42], [4.93, 6.45, 23.9], [5.16, 5.36, 24.43], [4.83, 3.6, 24.75], [1.59, 2.85, 24.88], [5.33, 1.48, 36.04], [2.92, 6.13, 34.62], [5.34, 6.13, 32.97], [2.92, 6.13, 31.34], [5.34, 6.13, 29.72], [2.91, 6.12, 28.06], [5.33, 6.05, 26.64], [2.91, 3.8, 36.04], [2.92, 1.48, 34.62], [5.34, 1.49, 32.97], [2.92, 1.48, 31.34], [5.33, 1.49, 29.73], [2.93, 1.44, 28.11], [0.63, 1.63, 26.56], [5.33, 6.12, 36.04], [5.33, 3.8, 34.62], [2.92, 3.81, 32.97], [5.33, 3.81, 31.34], [2.91, 3.81, 29.73], [5.32, 3.82, 28.16], [2.84, 3.62, 26.55]], "largest_force_eV_per_A": 0.045}, "run_times": ["structure search with the learned potential PET-MAD and D3 (70 atoms): 186 s on 16 vCPUs (AMD EPYC).", "r²SCAN+rVV10 potentials and edges of a bulk crystal in our DFT code (14 atoms): 5 s on 16 vCPUs (AMD EPYC).", "HSE06 band edges of a bulk crystal in our DFT code (14 atoms): 16 s on 16 vCPUs (AMD EPYC).", "r²SCAN+rVV10 relaxation of a slab in our DFT code, 3 runs (21 to 70 atoms): 27 to 132 s each on 16 vCPUs (AMD EPYC).", "r²SCAN+rVV10 single point of a slab in our DFT code, 3 runs (21 to 70 atoms): 38 to 86 s each on 16 vCPUs (AMD EPYC, Intel Xeon)."]}